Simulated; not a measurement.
{"material": "P-4m2 Si₃Ge(112) [diamond structure (110)] on R3m MoS₂(0001)", "family": "junctions of semiconductors and insulators", "design": {"substrate": "MoS2 R3m", "film": "Si3Ge", "fit": 1}, "method": "One abrupt interface between two stoichiometric slabs in vacuum, at 0 K, with the film strained to the substrate. Indices are on the axes of each space group's standard setting. Each crystal was relaxed beforehand in r²SCAN+rVV10 in VASP. The learned potential PET-MAD ranked its faces and endings, and with D3 chose the arrangement, and but for magnetic metals and some other magnets set the film's thinning and inner displacements and each slab's far face, which DFT holds as they are. r²SCAN+rVV10 in our DFT code (PAW, 480 eV, dipole correction) relaxed up to 6 Å on each side of the interface, and the same atoms of each slab alone, for up to three pairs of endings. The values are those of the pair with the highest work of separation less the cost of its two cuts, which is the potential's less what the bare slabs gain in DFT. Band edges are those of the unstrained bulk crystals in HSE06, plus any spin–orbit shift from r²SCAN in VASP, lined up by the atoms' potentials in each slab's middle, and followed to the interface along any field there.", "check_against_measurements": {"summary": "The valence offsets were compared with published measurements on 103 pairs, whatever face was measured, and the conduction offsets on 40, many of them derived from measured gaps. They were 0.91 and 0.93 eV off (root mean square). Half of the valence offsets were within 0.38 eV, but 19 missed by over 1 eV, and the worst by 3.9 eV. Sorted afterwards, those with a face that is said to be made neutral by a partly filled plane, or with a warning of a field, did no better than predicting no change, and those with a gap of over 6 eV were about 1.2 eV off. The work and the dipole are unchecked. About a fifth of the library was added after this comparison: most of its magnets, ordered alloys and semimetals, every crystal of over 24 atoms, and those with Pr, Nd or a noble gas.", "properties": {"valence offset": {"bar": "missed, with a mean error in a change of 0.92 eV, against a bar of 0.35 and 1.76 for predicting no change", "least_change_taken_as_resolved": "0.95 eV"}, "conduction offset": {"bar": "missed, with a mean error in a change of 0.70 eV, against a bar of 0.35 and 1.42 for predicting no change", "least_change_taken_as_resolved": "0.95 eV"}}}, "known_limit": "Our DFT code often warns that a k-mesh, which is shifted off Γ, lacks the crystal's symmetry. For 107 bulk crystals with that warning, the HSE06 gaps were within 0.1 eV of VASP's. Its effect on the slabs is untested.", "warnings": ["Si₃Ge is a small ordered cell, which stands for a crystal whose mixed atoms are usually disordered. Its gap and band edges may differ from a random one's by a few tenths of an eV.", "Nothing tests how far the two crystals would react in time, or whether this interface could be grown. Other faces, endings or oxygen contents can give very different values."], "caution": "Some of these results are doubtful; see the notes after them.", "substrate": {"formula": "MoS2", "space_group": "R3m", "lattice_lengths_A": [3.178, 3.178, 18.608], "face": "(0001)", "cells_in_the_ending": 1, "outer_planes_before_relaxing": "S, Mo at 1.6 Å", "on_the_relaxed_bare_face": "each element's outermost atom lies at a depth of 0.0 Å for S and 1.6 Å for Mo", "hse06_gap_eV": 1.41, "r2scan_rvv10_gap_without_spin_orbit_coupling_eV": 1.02, "spin_orbit_coupling_included": true, "bare_ionisation_energy_eV": 5.74, "bare_electron_affinity_eV": 4.33}, "film": {"formula": "Si3Ge", "space_group": "P-4m2", "lattice_lengths_A": [3.868, 3.868, 5.496], "face": "(112)", "cells_in_the_ending": 1, "outer_planes_before_relaxing": "Si₃Ge, Si₃Ge at 2.0 Å", "on_the_relaxed_bare_face": "each element's outermost atom lies at a depth of 0.0 Å for Ge and 0.3 Å for Si", "note": "The lattice lengths are the unstrained crystal's, and the bare levels the strained film's.", "hse06_gap_eV": 0.82, "r2scan_rvv10_gap_without_spin_orbit_coupling_eV": 0.47, "spin_orbit_coupling_included": true, "bare_ionisation_energy_eV": 5.29, "bare_electron_affinity_eV": 4.47}, "fit": "2 cells of Si₃Ge(112) on 10 of MoS₂(0001), with [1-10] along [10-10], in 87.4 Å² and 224 atoms; the film is strained by +2.4% and +0.6% in the plane and −0.6% along its normal", "values": {"valence_offset_eV": 0.22, "conduction_offset_eV": -0.37, "work_of_separation_J_per_m2": 0.27, "shortest_distance_across_A": 2.49, "interface_dipole_eV": -0.23, "alignment": "straddling (type I), with the lower conduction edge in Si₃Ge and the higher valence edge in Si₃Ge"}, "standard_errors": {}, "definitions": {"valence_offset_eV": "The film's valence edge less the substrate's.", "conduction_offset_eV": "The film's conduction edge less the substrate's.", "work_of_separation_J_per_m2": "The energy to part the interface into two relaxed slabs, with the film still strained.", "shortest_distance_across_A": "The shortest distance between an atom of the substrate and one of the film.", "interface_dipole_eV": "How far joining raises the film's levels against the substrate's, from where a common vacuum level puts them."}, "search": ["the learned potential PET-MAD, with D3's dispersion, relaxed 32 placings, and has a work of separation of 0.45 J/m² for this one", "MoS₂ ends, before relaxing and in one cell of its face, in S, Mo at 1.6 Å", "Si₃Ge ends, before relaxing and in one cell of its face, in Si₃Ge, Si₃Ge at 2.0 Å", "Si₃Ge's indices are on its ordered cell's axes, and its (112) is the (110) face of its parent diamond structure", "the far face of Si₃Ge, away from the interface, is capped with hydrogen, which the count of atoms includes"], "other_endings": [], "bonding": "shortest distance across 2.49 Å (Si–S, the film's atom first); contacts within 1.17 times their covalent radii and 0.7 Å of both atoms' shortest: Si–S 1.1 per nm² at 2.49 Å", "structure": {"cell_A": [[0.0, 5.504, 0.0], [-15.888, 0.0, 0.0], [0.0, 0.0, 60.48]], "symbols": "S Mo S S Mo S S Mo S S Mo S S Mo S S Mo S S Mo S S Mo S S Mo S S Mo S S Mo S S Mo S S Mo S S Mo S S Mo S S Mo S S Mo S S Mo S S Mo S S Mo S S Mo S S Mo S S Mo S S Mo S S Mo S S Mo S S Mo S S Mo S S Mo S S Mo S S Mo S S Mo S S Mo S S Mo S S Mo S S Mo S S Mo S S Mo S S Mo S S Mo S Si Ge Si Si Si Ge Si Si Si Ge Si Si Si Ge Si Si Si Ge Si Si Si Ge Si Si Si Ge Si Si Si Ge Si Si Si Ge Si Si Si Ge Si Si Si Ge Si Si Si Ge Si Si H H H H Si Ge Si Si Si Ge Si Si Si Ge Si Si Si Ge Si Si Si Ge Si Si Si Ge Si Si Si Ge Si Si Si Ge Si Si Si Ge Si Si Si Ge Si Si Si Ge Si Si Si Ge Si Si H H H H", "substrate_atoms": 120, "positions_from_the_learned_potential_A": [[-11.12, 0.93, 7.19], [-11.12, 2.76, 8.74], [-11.12, 0.93, 10.3], [-12.71, 0.0, 13.33], [-12.71, 1.83, 14.89], [-12.71, 0.0, 16.44], [-12.71, 1.83, 19.54], [-11.12, 0.92, 21.09], [-12.71, 1.83, 22.65], [-11.17, 0.91, 25.68], [-11.07, 2.71, 27.28], [-10.99, 0.9, 28.87], [-12.71, 3.68, 7.19], [-12.71, 0.01, 8.74], [-12.71, 3.68, 10.3], [-14.3, 2.75, 13.33], [-14.3, 4.59, 14.89], [-14.3, 2.75, 16.44], [-14.3, 4.59, 19.54], [-12.71, 3.67, 21.09], [-14.3, 4.59, 22.65], [-12.73, 3.66, 25.79], [-12.7, 0.03, 27.31], [-12.64, 3.64, 28.87], [-7.95, 0.93, 7.19], [-7.95, 2.76, 8.74], [-7.95, 0.93, 10.3], [-9.53, 0.0, 13.33], [-9.53, 1.83, 14.89], [-9.53, 0.0, 16.44], [-9.53, 1.83, 19.54], [-7.94, 0.92, 21.09], [-9.53, 1.83, 22.65], [-8.0, 0.89, 25.53], [-7.94, 2.73, 27.11], [-7.87, 0.9, 28.65], [-9.53, 3.68, 7.19], [-9.54, 0.01, 8.74], [-9.53, 3.68, 10.3], [-11.12, 2.75, 13.33], [-11.12, 4.59, 14.89], [-11.12, 2.75, 16.44], [-11.12, 4.59, 19.54], [-9.53, 3.67, 21.09], [-11.12, 4.59, 22.65], [-9.59, 3.65, 25.63], [-9.53, 5.49, 27.18], [-9.39, 3.67, 28.77], [-4.77, 0.93, 7.19], [-4.77, 2.76, 8.74], [-4.77, 0.93, 10.3], [-6.36, 0.0, 13.33], [-6.36, 1.83, 14.89], [-6.36, 0.0, 16.44], [-6.36, 1.83, 19.54], [-4.77, 0.92, 21.09], [-6.36, 1.83, 22.65], [-4.72, 0.9, 25.53], [-4.78, 2.73, 27.11], [-4.85, 0.9, 28.65], [-6.36, 3.68, 7.19], [-6.36, 0.01, 8.74], [-6.36, 3.68, 10.3], [-7.94, 2.75, 13.33], [-7.94, 4.59, 14.89], [-7.94, 2.75, 16.44], [-7.94, 4.59, 19.54], [-6.36, 3.67, 21.09], [-7.94, 4.59, 22.65], [-6.36, 3.64, 25.51], [-6.36, 5.5, 27.05], [-6.36, 3.69, 28.6], [-1.59, 0.93, 7.19], [-1.59, 2.76, 8.74], [-1.59, 0.93, 10.3], [-3.18, 0.0, 13.33], [-3.18, 1.83, 14.89], [-3.18, 0.0, 16.44], [-3.18, 1.83, 19.54], [-1.59, 0.92, 21.09], [-3.18, 1.83, 22.65], [-1.55, 0.91, 25.69], [-1.64, 2.71, 27.29], [-1.73, 0.9, 28.88], [-3.18, 3.68, 7.19], [-3.18, 0.01, 8.74], [-3.18, 3.68, 10.3], [-4.77, 2.75, 13.33], [-4.77, 4.59, 14.89], [-4.77, 2.75, 16.44], [-4.77, 4.59, 19.54], [-3.18, 3.67, 21.09], [-4.77, 4.59, 22.65], [-3.12, 3.65, 25.63], [-3.19, 5.5, 27.18], [-3.33, 3.67, 28.78], [-14.3, 0.93, 7.19], [-14.3, 2.76, 8.74], [-14.3, 0.93, 10.3], [-0.0, 0.0, 13.33], [-0.0, 1.83, 14.89], [-15.89, 0.0, 16.44], [-0.0, 1.83, 19.54], [-14.3, 0.92, 21.09], [-15.89, 1.83, 22.65], [-14.3, 0.9, 25.75], [-14.3, 2.68, 27.36], [-14.3, 0.88, 28.91], [-0.0, 3.68, 7.19], [-0.0, 0.01, 8.74], [-0.0, 3.68, 10.3], [-1.59, 2.75, 13.33], [-1.59, 4.59, 14.89], [-1.59, 2.75, 16.44], [-1.59, 4.59, 19.54], [-0.0, 3.67, 21.09], [-1.59, 4.59, 22.65], [-15.87, 3.66, 25.78], [-0.01, 0.03, 27.31], [-0.07, 3.65, 28.87], [-10.39, 0.26, 52.05], [-8.37, 4.49, 52.03], [-12.37, 4.48, 52.02], [-6.38, 0.32, 52.02], [-12.38, 3.05, 50.15], [-10.36, 1.71, 50.15], [-6.4, 1.71, 50.12], [-8.36, 3.07, 50.12], [-6.43, 0.31, 48.23], [-12.35, 4.47, 48.22], [-8.39, 4.46, 48.21], [-10.35, 0.32, 48.19], [-8.42, 3.06, 46.31], [-6.4, 1.72, 46.3], [-10.38, 1.71, 46.29], [-12.34, 3.08, 46.28], [-10.4, 0.31, 44.38], [-8.38, 4.47, 44.37], [-12.36, 4.46, 44.36], [-6.37, 0.33, 44.35], [-12.37, 3.06, 42.46], [-10.35, 1.72, 42.45], [-6.39, 1.71, 42.43], [-8.35, 3.08, 42.43], [-6.41, 0.31, 40.53], [-12.33, 4.47, 40.52], [-8.37, 4.46, 40.51], [-10.32, 0.33, 40.5], [-8.38, 3.06, 38.6], [-6.36, 1.72, 38.59], [-10.35, 1.71, 38.58], [-12.3, 3.08, 38.57], [-10.36, 0.31, 36.68], [-8.34, 4.47, 36.67], [-12.32, 4.46, 36.65], [-6.33, 0.33, 36.65], [-12.33, 3.05, 34.78], [-10.31, 1.73, 34.75], [-6.36, 1.71, 34.71], [-8.31, 3.09, 34.7], [-6.38, 0.34, 32.77], [-12.31, 4.48, 32.87], [-8.36, 4.52, 32.8], [-10.33, 0.31, 32.83], [-8.45, 3.07, 30.97], [-14.3, 1.73, 31.16], [-10.36, 1.72, 30.99], [-12.3, 3.01, 31.01], [-10.39, 1.12, 53.27], [-8.34, 3.6, 53.29], [-12.4, 3.64, 53.26], [-6.37, 1.17, 53.25], [-2.45, 0.26, 52.05], [-0.42, 4.49, 52.03], [-4.43, 4.48, 52.02], [-14.32, 0.32, 52.02], [-4.44, 3.05, 50.15], [-2.42, 1.71, 50.15], [-14.35, 1.71, 50.12], [-0.42, 3.07, 50.12], [-14.37, 0.31, 48.23], [-4.41, 4.47, 48.22], [-0.45, 4.46, 48.21], [-2.4, 0.32, 48.19], [-0.48, 3.06, 46.31], [-14.34, 1.72, 46.3], [-2.44, 1.71, 46.29], [-4.39, 3.08, 46.28], [-2.45, 0.31, 44.38], [-0.43, 4.47, 44.37], [-4.42, 4.46, 44.36], [-14.31, 0.33, 44.35], [-4.43, 3.06, 42.46], [-2.41, 1.72, 42.45], [-14.34, 1.71, 42.43], [-0.4, 3.08, 42.43], [-14.35, 0.31, 40.53], [-4.39, 4.47, 40.52], [-0.43, 4.46, 40.51], [-2.38, 0.33, 40.5], [-0.44, 3.06, 38.6], [-14.31, 1.72, 38.59], [-2.4, 1.71, 38.58], [-4.36, 3.08, 38.57], [-2.42, 0.31, 36.68], [-0.4, 4.47, 36.67], [-4.38, 4.46, 36.65], [-14.28, 0.33, 36.65], [-4.41, 3.08, 34.73], [-2.4, 1.73, 34.75], [-14.3, 1.73, 34.77], [-0.38, 3.05, 34.74], [-14.33, 0.24, 32.97], [-4.35, 4.52, 32.78], [-0.4, 4.47, 32.87], [-2.33, 0.3, 32.83], [-0.39, 3.04, 31.02], [-6.37, 1.82, 30.87], [-2.32, 1.72, 31.0], [-4.25, 3.02, 30.93], [-2.45, 1.12, 53.27], [-0.4, 3.6, 53.29], [-4.46, 3.64, 53.26], [-14.31, 1.17, 53.25]], "relaxed_positions_A": [[-11.12, 0.93, 7.19], [-11.12, 2.76, 8.74], [-11.12, 0.93, 10.3], [-12.71, 0.0, 13.33], [-12.71, 1.83, 14.89], [-12.71, 0.0, 16.44], [-12.71, 1.83, 19.54], [-11.12, 0.92, 21.09], [-12.71, 1.83, 22.65], [-11.17, 0.91, 25.74], [-11.11, 2.73, 27.33], [-11.06, 0.88, 28.86], [-12.71, 3.68, 7.19], [-12.71, 0.01, 8.74], [-12.71, 3.68, 10.3], [-14.3, 2.75, 13.33], [-14.3, 4.59, 14.89], [-14.3, 2.75, 16.44], [-14.3, 4.59, 19.54], [-12.71, 3.67, 21.09], [-14.3, 4.59, 22.65], [-12.74, 3.65, 25.81], [-12.72, -0.0, 27.31], [-12.65, 3.65, 28.96], [-7.95, 0.93, 7.19], [-7.95, 2.76, 8.74], [-7.95, 0.93, 10.3], [-9.53, 0.0, 13.33], [-9.53, 1.83, 14.89], [-9.53, 0.0, 16.44], [-9.53, 1.83, 19.54], [-7.94, 0.92, 21.09], [-9.53, 1.83, 22.65], [-7.97, 0.91, 25.65], [-7.94, 2.73, 27.23], [-7.93, 0.9, 28.77], [-9.53, 3.68, 7.19], [-9.54, 0.01, 8.74], [-9.53, 3.68, 10.3], [-11.12, 2.75, 13.33], [-11.12, 4.59, 14.89], [-11.12, 2.75, 16.44], [-11.12, 4.59, 19.54], [-9.53, 3.67, 21.09], [-11.12, 4.59, 22.65], [-9.57, 3.64, 25.7], [-9.54, 5.5, 27.23], [-9.48, 3.68, 28.81], [-4.77, 0.93, 7.19], [-4.77, 2.76, 8.74], [-4.77, 0.93, 10.3], [-6.36, 0.0, 13.33], [-6.36, 1.83, 14.89], [-6.36, 0.0, 16.44], [-6.36, 1.83, 19.54], [-4.77, 0.92, 21.09], [-6.36, 1.83, 22.65], [-4.74, 0.91, 25.66], [-4.77, 2.73, 27.23], [-4.79, 0.9, 28.78], [-6.36, 3.68, 7.19], [-6.36, 0.01, 8.74], [-6.36, 3.68, 10.3], [-7.94, 2.75, 13.33], [-7.94, 4.59, 14.89], [-7.94, 2.75, 16.44], [-7.94, 4.59, 19.54], [-6.36, 3.67, 21.09], [-7.94, 4.59, 22.65], [-6.35, 3.65, 25.66], [-6.36, 5.5, 27.19], [-6.36, 3.69, 28.76], [-1.59, 0.93, 7.19], [-1.59, 2.76, 8.74], [-1.59, 0.93, 10.3], [-3.18, 0.0, 13.33], [-3.18, 1.83, 14.89], [-3.18, 0.0, 16.44], [-3.18, 1.83, 19.54], [-1.59, 0.92, 21.09], [-3.18, 1.83, 22.65], [-1.54, 0.92, 25.74], [-1.6, 2.73, 27.34], [-1.64, 0.89, 28.87], [-3.18, 3.68, 7.19], [-3.18, 0.01, 8.74], [-3.18, 3.68, 10.3], [-4.77, 2.75, 13.33], [-4.77, 4.59, 14.89], [-4.77, 2.75, 16.44], [-4.77, 4.59, 19.54], [-3.18, 3.67, 21.09], [-4.77, 4.59, 22.65], [-3.14, 3.64, 25.71], [-3.17, 5.5, 27.24], [-3.23, 3.68, 28.82], [-14.3, 0.93, 7.19], [-14.3, 2.76, 8.74], [-14.3, 0.93, 10.3], [0.0, 0.0, 13.33], [0.0, 1.83, 14.89], [-15.89, 0.0, 16.44], [0.0, 1.83, 19.54], [-14.3, 0.92, 21.09], [-15.89, 1.83, 22.65], [-14.3, 0.93, 25.79], [-14.3, 2.73, 27.4], [-14.3, 0.89, 28.93], [-0.0, 3.68, 7.19], [-0.0, 0.01, 8.74], [-0.0, 3.68, 10.3], [-1.59, 2.75, 13.33], [-1.59, 4.59, 14.89], [-1.59, 2.75, 16.44], [-1.59, 4.59, 19.54], [0.0, 3.67, 21.09], [-1.59, 4.59, 22.65], [-15.87, 3.65, 25.81], [0.01, -0.0, 27.31], [-0.05, 3.66, 28.94], [-10.38, 0.34, 52.42], [-8.35, 4.56, 52.4], [-12.36, 4.55, 52.39], [-6.36, 0.4, 52.39], [-12.36, 3.13, 50.52], [-10.35, 1.79, 50.52], [-6.39, 1.79, 50.49], [-8.34, 3.15, 50.49], [-6.41, 0.38, 48.6], [-12.34, 4.55, 48.59], [-8.37, 4.53, 48.58], [-10.33, 0.4, 48.56], [-8.4, 3.13, 46.68], [-6.38, 1.8, 46.67], [-10.37, 1.79, 46.66], [-12.32, 3.16, 46.65], [-10.38, 0.38, 44.75], [-8.36, 4.55, 44.74], [-12.34, 4.54, 44.73], [-6.35, 0.41, 44.72], [-12.36, 3.13, 42.83], [-10.34, 1.8, 42.82], [-6.38, 1.79, 42.8], [-8.33, 3.16, 42.8], [-6.39, 0.38, 40.9], [-12.31, 4.55, 40.89], [-8.35, 4.54, 40.88], [-10.31, 0.41, 40.87], [-8.37, 3.13, 38.97], [-6.35, 1.8, 38.96], [-10.33, 1.79, 38.95], [-12.28, 3.16, 38.94], [-10.34, 0.38, 37.05], [-8.32, 4.55, 37.04], [-12.31, 4.54, 37.02], [-6.32, 0.41, 37.02], [-12.33, 3.14, 35.09], [-10.33, 1.78, 35.1], [-6.34, 1.82, 35.12], [-8.32, 3.15, 35.08], [-6.37, 0.48, 33.2], [-12.29, 4.54, 33.13], [-8.33, 4.68, 33.25], [-10.31, 0.43, 33.12], [-8.31, 2.83, 31.94], [-14.31, 1.82, 31.41], [-10.24, 1.79, 31.23], [-12.26, 2.99, 31.32], [-10.37, 1.2, 53.64], [-8.33, 3.68, 53.66], [-12.38, 3.72, 53.63], [-6.35, 1.25, 53.62], [-2.43, 0.34, 52.42], [-0.41, 4.56, 52.4], [-4.41, 4.55, 52.39], [-14.3, 0.4, 52.39], [-4.42, 3.13, 50.52], [-2.4, 1.79, 50.52], [-14.33, 1.79, 50.49], [-0.4, 3.15, 50.49], [-14.36, 0.38, 48.6], [-4.39, 4.55, 48.59], [-0.43, 4.53, 48.58], [-2.39, 0.4, 48.56], [-0.46, 3.13, 46.68], [-14.33, 1.8, 46.67], [-2.42, 1.79, 46.66], [-4.38, 3.16, 46.65], [-2.44, 0.38, 44.75], [-0.42, 4.55, 44.74], [-4.4, 4.54, 44.73], [-14.3, 0.41, 44.72], [-4.41, 3.13, 42.83], [-2.39, 1.8, 42.82], [-14.32, 1.79, 42.8], [-0.39, 3.16, 42.8], [-14.33, 0.38, 40.9], [-4.37, 4.55, 40.89], [-0.41, 4.54, 40.88], [-2.36, 0.41, 40.87], [-0.42, 3.13, 38.97], [-14.29, 1.8, 38.96], [-2.39, 1.79, 38.95], [-4.34, 3.16, 38.94], [-2.4, 0.38, 37.05], [-0.38, 4.55, 37.04], [-4.36, 4.54, 37.02], [-14.26, 0.41, 37.02], [-4.37, 3.15, 35.11], [-2.36, 1.78, 35.1], [-14.29, 1.78, 35.08], [-0.36, 3.14, 35.07], [-14.31, 0.33, 33.21], [-4.36, 4.68, 33.23], [-0.39, 4.53, 33.15], [-2.32, 0.41, 33.13], [-0.44, 3.03, 31.38], [-6.36, 1.71, 31.15], [-2.41, 1.79, 31.27], [-4.38, 2.81, 31.87], [-2.43, 1.2, 53.64], [-0.38, 3.68, 53.66], [-4.44, 3.72, 53.63], [-14.29, 1.25, 53.62]], "largest_force_eV_per_A": 0.069}, "notes_on_the_results": {"warnings": ["Alone, the slab of Si₃Ge has states deep in its gap, as a face that isn't fully reconstructed does. Its bare levels, the dipole and the work may therefore be far from a real surface's, and so may the line-up where the crystals hardly bond."]}, "run_times": ["structure search with the learned potential PET-MAD and D3 (224 atoms): 624 s on 16 vCPUs (AMD EPYC).", "r²SCAN+rVV10 potentials and edges of a bulk crystal in our DFT code, 2 runs (3 to 4 atoms): 4 to 9 s each on 16 vCPUs (AMD EPYC).", "HSE06 band edges of a bulk crystal in our DFT code, 2 runs (3 to 4 atoms): 7 to 17 s each on 16 vCPUs (AMD EPYC).", "r²SCAN+rVV10 relaxation of a slab in our DFT code, 3 runs (104 to 224 atoms): 92 to 3,099 s each on 16 vCPUs (AMD EPYC, Intel Xeon).", "r²SCAN+rVV10 single point of a slab in our DFT code, 3 runs (104 to 224 atoms): 56 to 563 s each on 16 vCPUs (AMD EPYC, Intel Xeon)."]}